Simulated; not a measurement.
{"film": "amorphous In₂O₃", "defect": "an oxygen vacancy", "series": "Oxygen vacancies in amorphous In₂O₃, from site to site", "method": "Plane-wave PAW DFT in our DFT code, at the one k-point (¼, ¼, ¼) and at the film's own fixed lattice. r²SCAN found the structures, with the middle of a smooth cutoff at 330 eV in the searches and then at 540 eV. HSE06, DD-PBE0 and HISS are single points at those structures, at 510 eV. DD-PBE0 has 1/ε∞ = 0.243 of exact exchange, by the film's calculated ε∞, and HISS is a double range-separated hybrid. An even number of electrons was relaxed without spin, and then tested for a lower magnetic state in r²SCAN, but in the hybrids only at saddles with a narrow gap. \"HSE06, relaxed\" is no single point, but has each structure converged again in HSE06. At each charge DFT relaxed starting structures about the site, and for a full shell that stayed there a learned potential proposed more. The lowest form at the site was taken, which needn't be the lowest in the cell. Where hops were searched, it then settled, step by step, into any lower minimum that it reaches with its electrons kept, either over less than 0.2 eV or, if that minimum is no hop away, by a way no higher than its lowest hop. Values are for the settled form unless they say otherwise. A vacancy lies at that O site of the perfect film which is left over when all O are matched to those by the least movement, so it can move while trapped electrons stay on some of the same metals. An ionised one often settles at another site, and its main level then includes that move. Annealing, which wasn't done, would let an ionised one find lower sites and the glass close up further about it, and so raise its levels. A hop moves an O or H by over 1.5 Å to another site, or changes what an H is bonded to. It keeps any trapped electrons at every minimum and saddle on its way, and in r²SCAN has a barrier back of at least 0.15 eV. Its barrier is r²SCAN's highest saddle over the start, with no zero-point energy or correction for images. Where it has several, those within 0.1 eV of that one were tested too, and some lower ones, as where its prefactor is large. Its rate adds the waiting time over any of them that lengthens the wait by a quarter or more in some method. An untested one may still be the slowest. A rate is along that one way, and counts no time in any minimum but the start. A hop's end may fall further. A single hop may be undone, so these aren't the activation energies of diffusion. Climbing-image nudged elastic bands (NEBs) ran towards the likeliest neighbouring minima. A saddle was sought at each hump, and any that converged was relaxed down both sides, until saddles, or NEBs with no hump, joined the two ends, or a few rounds had run. The lowest hops found are given, with each sort of end in turn. Rates are from harmonic transition-state theory with quantum modes and no thermal expansion, times Skodje and Truhlar's tunnelling factor for a parabolic barrier. A prefactor is one saddle's rate divided by exp(−barrier/kT), so it includes the zero-point energy, which the barrier leaves out. Every method's rate has r²SCAN's prefactor, in which any other mode within 15 cm⁻¹ of zero counts as 15. The modes are the whole cell's, at the lower cutoff. Structures and charges are r²SCAN's. In, Ga and Zn count as bonded to O within 2.65, 2.35 and 2.5 Å, and to H within 2.45, 2.2 and 2.25. A bond to O is broken or made if it passes that by 0.15 Å on both sides. Coordinates are in Å from the O, the vacant site, the H or the middle of two H.", "film's_making": "The film is modelled by 7 cubic, periodic and stoichiometric cells of 180 atoms, with no surface and no hydrogen of their own. A learned potential cooled each from a melt, at 30 K/ps from 1,900 to 700 K, at no pressure. Most compositions were cooled more slowly, but those like this one then tend to crystallise. 5 more of this film's cells were dropped for beginning to crystallise. r²SCAN relaxed the cells to zero pressure, though a cube keeps a shear stress of about 1 GPa, and aged them: it put a vacancy (neutral, and +2) or a proton at each O, or a hydride beside each metal atom, relaxed, undid that and relaxed again, and kept any form that was over 0.04 eV lower with no O–O or metal–metal bond. A wider search can still find lower ones. A sputtered or ALD film isn't made so, and its structure may differ.", "known_errors": "At 34 sites r²SCAN's search was repeated with twice the effort and another seed. Of their 50 lowest barriers, 37 stayed within 0.05 eV. The rest moved by a median of 24%, and three several-fold, mostly as the defect began in another form. At the full cutoff and with opposite finite differences, 12 hops' r²SCAN prefactors moved by 0.08 of a decade (root mean square; 20%), but the harmonic approximation itself wasn't tested. Converged again in cells eight times as large, in r²SCAN at the lower cutoff, 61 barriers moved by 0.10 eV (root mean square; 12% of their mean), and most where the defect rearranges the film widely. Nine more had saddles whose filled level lay over r²SCAN's conduction edge or within 0.3 eV of it, and at least four of those ionised. Even with their electrons kept at the defect, the nine fell by 25% on average (17% in HSE06 at those structures), and two by over 75%. At the same structures, 31 r²SCAN barriers differed in VASP by 0.05 eV (root mean square; 6%). Against the RPA at the same structures, 36 barriers of defects with H were on average 12% lower in r²SCAN, and 7 to 8% in HSE06 and DD-PBE0, while HISS's scattered by 12%. For 24 of bare vacancies, the root mean square difference was 5% in HSE06 and DD-PBE0, 10% in r²SCAN and 14% in HISS. ", "lab_check": "We found no measured barrier or rate that is known to be this defect's, so these values are unchecked. Models of films' anneals and transistors' drift that were built on like calculations have missed their tests against measurements.", "cell": {"atoms": "In72 O108", "side_Å": 13.45, "film's_density_g/cm³": 6.77}, "site": "cell 6, site 78 (In4), an O that was chosen at random, apart from its cell's others", "charges": [{"charge": "+2", "start": {"vacant_O_site_in_the_perfect_film,_which_isn't_the_chosen_one": {"its_metals_(and_how_many_O_each_has)": "In at 2.05 Å (6 O), In at 2.13 Å (6 O), In at 2.14 Å (6 O)", "Bader_charge_e": -1.31, "electron's_potential_energy_over_the_mean_at_O_eV": 0.41}}, "search": "32 relaxations at neighbouring places, 98 NEBs and 100 saddles", "hops": [{"hop": "the vacancy moves", "saddles_on_the_way": 2, "at_the_highest": "a rearrangement on the way", "film's_change": {"furthest_move": "O by 2.98 Å", "move_over_0.5_Å": "5 O and 1 In", "bonds_broken": "9 In–O", "bonds_made": "7 In–O"}, "saddle": {"its_unstable_mode_moves_most": "O", "moving_O's_metals": "In at 2.06 Å (6 O), In at 2.08 Å (4 O), In at 2.23 Å (6 O)", "atoms_within_3.5_Å_of_the_moving_O_xyz": "O 0.00 0.00 0.00; In 0.12 1.73 -1.10; In -0.19 -0.24 2.06; In -0.30 -2.16 -0.48; O -1.17 -1.95 1.46; In -2.78 0.14 -0.49; O -1.82 -1.35 -1.70; O 0.70 0.46 -2.88; O -1.81 1.33 -2.03; O 1.64 -2.54 0.39; In 2.94 -0.83 0.58; O 1.56 2.68 0.24; O 1.86 -0.75 2.41; O -0.25 1.77 2.63; O -2.94 0.54 1.56", "imaginary_wavenumber_cm⁻¹": 92}, "end": {"metals_about_the_emptied_site": "In4"}, "end_over_the_start_eV": {"r²SCAN": -0.29, "HSE06": -0.3, "DD-PBE0": -0.29, "HISS": -0.37, "HSE06, relaxed": -0.27}, "barrier_eV": {"r²SCAN": 0.22, "HSE06": 0.18, "DD-PBE0": 0.18, "HISS": 0.12, "HSE06, relaxed": 0.17}, "barrier's_range_across_methods": {"eV": 0.1, "percent_of_their_mean": 57}, "zero-point_change_eV": 0.0, "other_saddles_that_slow_it": [{"over_r²SCAN's_highest_eV": {"r²SCAN": -0.07, "HSE06": -0.09, "DD-PBE0": -0.09, "HISS": -0.13}, "imaginary_wavenumber_cm⁻¹": 53, "zero-point_change_eV": 0.02, "prefactor_THz": {"100 °C": 0.78, "250 °C": 0.9, "400 °C": 0.95}}], "rates": {"100 °C": {"prefactor_THz": 12.0, "log10_of_the_rate_per_second": {"r²SCAN": 9.7, "HSE06": 10.4, "DD-PBE0": 10.4, "HISS": 11.3, "HSE06, relaxed": 10.5}, "range_in_decades": 1.7}, "250 °C": {"prefactor_THz": 13.0, "log10_of_the_rate_per_second": {"r²SCAN": 10.4, "HSE06": 10.9, "DD-PBE0": 10.9, "HISS": 11.7, "HSE06, relaxed": 11.0}, "range_in_decades": 1.3}, "400 °C": {"prefactor_THz": 13.0, "log10_of_the_rate_per_second": {"r²SCAN": 10.7, "HSE06": 11.2, "DD-PBE0": 11.2, "HISS": 11.8, "HSE06, relaxed": 11.3}, "range_in_decades": 1.1}}, "notes": ["Its rates count the other saddle given too, while the barrier and the prefactor beside them are those of r²SCAN's highest alone. A height over it is from single points at both saddles, as the search left them, with spin tested only at a narrow gap. Relaxed HSE06 takes HSE06's."]}, {"hop": "the vacancy moves", "saddles_on_the_way": 2, "film's_change": {"furthest_move": "O by 2.62 Å", "move_over_0.5_Å": "11 O and 4 In", "bonds_broken": "12 In–O", "bonds_made": "8 In–O"}, "saddle": {"its_unstable_mode_moves_most": "O", "moving_O's_metals": "In at 2.08 Å (5 O), In at 2.10 Å (6 O), In at 2.12 Å (6 O)", "atoms_within_3.5_Å_of_the_moving_O_xyz": "O 0.00 0.00 0.00; In -0.30 -0.59 -1.98; In 0.30 1.71 1.17; In -1.50 -0.98 1.13; O -1.11 -2.26 -0.80; O -0.19 -0.05 2.64; O 0.76 1.29 -2.47; In 2.62 -1.01 1.05; O 1.76 2.50 -0.15; O 2.24 0.81 2.03; O -1.00 3.03 -0.18; In 2.65 1.11 -1.79; O -1.74 0.59 -2.89; O 1.61 -2.93 0.92", "imaginary_wavenumber_cm⁻¹": 65}, "end": {"metals_about_the_emptied_site": "In4"}, "end_over_the_start_eV": {"r²SCAN": -0.31, "HSE06": -0.29, "DD-PBE0": -0.29, "HISS": -0.29, "HSE06, relaxed": -0.3}, "barrier_eV": {"r²SCAN": 0.42, "HSE06": 0.48, "DD-PBE0": 0.48, "HISS": 0.52, "HSE06, relaxed": 0.47}, "barrier's_range_across_methods": {"eV": 0.1, "percent_of_their_mean": 21}, "zero-point_change_eV": -0.02, "rates": {"100 °C": {"prefactor_THz": 20.0, "log10_of_the_rate_per_second": {"r²SCAN": 7.6, "HSE06": 6.9, "DD-PBE0": 6.9, "HISS": 6.2, "HSE06, relaxed": 7.0}, "range_in_decades": 1.4}, "250 °C": {"prefactor_THz": 19.0, "log10_of_the_rate_per_second": {"r²SCAN": 9.2, "HSE06": 8.7, "DD-PBE0": 8.7, "HISS": 8.3, "HSE06, relaxed": 8.8}, "range_in_decades": 1.0}, "400 °C": {"prefactor_THz": 19.0, "log10_of_the_rate_per_second": {"r²SCAN": 10.1, "HSE06": 9.7, "DD-PBE0": 9.7, "HISS": 9.4, "HSE06, relaxed": 9.8}, "range_in_decades": 0.8}}}, {"hop": "the vacancy moves", "saddles_on_the_way": 2, "film's_change": {"furthest_move": "O by 2.47 Å", "move_over_0.5_Å": "7 O and 3 In", "bonds_broken": "8 In–O", "bonds_made": "6 In–O"}, "saddle": {"its_unstable_mode_moves_most": "O", "moving_O's_metals": "In at 1.97 Å (4 O), In at 2.28 Å (6 O), In at 2.48 Å (6 O)", "atoms_within_3.5_Å_of_the_moving_O_xyz": "O 0.00 0.00 0.00; In 1.93 -0.29 -0.26; In -1.28 -1.88 -0.16; In -0.21 2.44 0.34; O -2.04 -0.73 1.54; O -2.39 -0.51 -1.32; In -0.76 0.42 2.75; In -1.03 0.59 -2.66; O -1.55 2.13 -1.29; O 0.62 1.93 2.29; O -1.99 1.98 1.49; In -3.11 0.72 0.23; O 0.87 -0.28 -3.08; O -0.22 -2.97 -1.67; O 2.94 -0.83 1.52; O 1.66 2.99 -0.34", "imaginary_wavenumber_cm⁻¹": 56}, "end": {"metals_about_the_emptied_site": "In4"}, "end_over_the_start_eV": {"r²SCAN": -0.9, "HSE06": -0.8, "DD-PBE0": -0.8, "HISS": -0.77, "HSE06, relaxed": -0.81}, "barrier_eV": {"r²SCAN": 0.53, "HSE06": 0.49, "DD-PBE0": 0.49, "HISS": 0.42, "HSE06, relaxed": 0.39}, "barrier's_range_across_methods": {"eV": 0.14, "percent_of_their_mean": 30}, "zero-point_change_eV": 0.01, "rates": {"100 °C": {"prefactor_THz": 43.0, "log10_of_the_rate_per_second": {"r²SCAN": 6.5, "HSE06": 7.1, "DD-PBE0": 7.0, "HISS": 7.9, "HSE06, relaxed": 8.4}, "range_in_decades": 1.9}, "250 °C": {"prefactor_THz": 49.0, "log10_of_the_rate_per_second": {"r²SCAN": 8.6, "HSE06": 9.0, "DD-PBE0": 9.0, "HISS": 9.6, "HSE06, relaxed": 9.9}, "range_in_decades": 1.3}, "400 °C": {"prefactor_THz": 52.0, "log10_of_the_rate_per_second": {"r²SCAN": 9.8, "HSE06": 10.1, "DD-PBE0": 10.0, "HISS": 10.5, "HSE06, relaxed": 10.8}, "range_in_decades": 1.0}}}]}, {"charge": "0", "start": {"vacant_O_site_in_the_perfect_film": {"its_metals_(and_how_many_O_each_has)": "In at 2.12 Å (5 O), In at 2.13 Å (5 O), In at 2.26 Å (6 O), In at 2.36 Å (6 O)", "Bader_charge_e": -1.29, "electron's_potential_energy_over_the_mean_at_O_eV": -0.25}, "trapped_electrons": {"of_the_highest_filled_level": "In with 4 O has 20% (and gains 0.60 e), In with 4 O has 15% (and gains 0.47 e)", "closest_of_those_metals": "In–In at 3.09 Å, against 3.84 in the perfect film"}}, "search": "12 relaxations at neighbouring places, 11 NEBs and 12 saddles", "ionising": "It can give electrons to the conduction band. In r²SCAN the lowest such way found has its top 0.23 eV over the start. That is only an upper bound, and has no rate, since the band lies well over its true edge at this k-point.", "hops": "None with a converged saddle and its electrons trapped all the way was found within about 3.5 eV, which doesn't show that there is none."}], "note_on_the_runs": "A run of rough relaxations has up to four, with the time of all and the steps of the longest.", "run_times": ["rough r²SCAN relaxations of a search, in our DFT code, 15 runs (179 atoms): 351 to 814 s each on 8 vCPUs (AMD EPYC, Intel Xeon).", "rough r²SCAN bands, with their saddles and descents, in our DFT code, 109 runs (179 atoms): 168 to 1,526 s each on 8 vCPUs (AMD EPYC, Intel Xeon).", "r²SCAN saddle search and single point, in our DFT code, 4 runs (179 atoms): 297 to 511 s each on 8 vCPUs (AMD EPYC).", "single points in HSE06, DD-PBE0, HISS, with the search for lower states, in our DFT code, 6 runs (179 atoms): 36 to 43 s each on one H200.", "HSE06 saddle search and single point, in our DFT code, 3 runs (179 atoms): 30 to 108 s each on one H200.", "r²SCAN relaxation and single point, in our DFT code, 3 runs (179 atoms): 269 to 303 s each on 8 vCPUs (AMD EPYC).", "HSE06 relaxation and single point, in our DFT code, 3 runs (179 atoms): 19 to 22 s each on one H200.", "the whole cell's rough r²SCAN force constants, by finite differences, in our DFT code, 4 runs (179 atoms): 196 to 231 s each on one H200.", "the whole cell's rough r²SCAN force constants, by finite differences, in our DFT code (179 atoms): 269 s on one H100.", "single points in r²SCAN, HSE06, DD-PBE0, HISS, with the search for lower states, in our DFT code, 2 runs (179 atoms): 43 to 57 s each on one H100."]}